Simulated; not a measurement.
{"formula": "Na8PbSi6O18", "space_group": "R-3m", "property": "Bader charges", "method": {"name": "r²SCAN, with Bader's analysis of the density", "program": "our DFT code", "known_error": "In our tests on over 100 crystals, our DFT code's and VASP's mean charges of an element differed by 0.01 e in the median, and by about 0.3 e at most, in perchlorates, where our DFT code's match a calculation with all the electrons."}, "notes": ["Sites are numbered by element in the order of the structure's list, and are given only where an element's atoms differ by 0.05 e or more.", "A Bader charge is not an oxidation state: in a salt it's usually smaller, and in an alloy it also counts how the atoms share the space.", "Our own script averages the atoms' charges, and gives any maximum of the density on a bond between two like atoms of a non-metal or metalloid to those atoms.", "The values leave out spin–orbit coupling.", "The remaining notes are on the crystal's structure and ground state.", "The gap in r²SCAN is typically 20 to 30% too narrow, by our tests."], "values": {"mean_charges_e": {"Na": 0.89, "Pb": 2.31, "Si": 3.32, "O": -1.63}, "charges_of_unlike_sites_e": {"O1": -1.72, "O2": -1.51, "O3": -1.66}, "mean_basin_volumes_Å3": {"Na": 8.4, "Pb": 13.3, "Si": 2.8, "O": 17.1}}, "structure": {"cell": {"a": 10.294, "c": 13.294}, "sites": [["Na", "6c", 0, 0, 0.2464], ["Na", "9d", 0.5, 0, 0.5], ["Na", "9e", 0.5, 0, 0], ["Pb", "3a", 0, 0, 0], ["Si", "18h", 0.1514, 0.8486, 0.5679], ["O", "18g", 0.2547, 0, 0.5], ["O", "18h", 0.0911, 0.9089, 0.1058], ["O", "18h", 0.1141, 0.8859, 0.6755]], "relaxed_in": "r²SCAN", "starting_structure": "a guess, made by putting other elements into another crystal's structure, and relaxing or resizing it with learned potentials"}, "ground_state": {"method": "r²SCAN", "program": "our DFT code", "energy_above_hull_meV_per_atom": 0, "magnetic_order": "none"}, "run_times": {"this_property": ["Our DFT code, r²SCAN single point with Bader charges (33 atoms, 108 k-points): 15 s on 16 vCPUs (Intel Xeon)."]}}